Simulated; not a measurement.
{"series": "Thermal ALD from Ti(C6H6)2 and SiH3CH3", "what_changes": "the film or its face", "about": "These values are gathered from the members' own records, and the series may have further members that aren't given here. A pair of members is compared in the methods that have both. The methods disagree on it if two put it in opposite orders, each by more than any stated margin, and it's otherwise too close to tell if one is within that margin. Signs are counted likewise. A percentage is null where the mean size is within the margin. Agreement between methods doesn't show that they're right.", "quantities": [{"quantity": "the lowest temperature at which the precursor by itself goes on depositing its metal, or a carbide, nitride, oxide or phosphide of it, in K", "methods_and_checks": ["Our own mean-field simulations of thermal ALD on one face of the film, every 25 °C from 50 to 650 °C, with rate constants from plane-wave DFT: rev-vdW-DF2's structures and vibrations, and each functional's single points. Doses are 10 Pa of the precursor for 2 s and 100 Pa of each co-reactant for 10 s. optB88-vdW is close kin to rev-vdW-DF2, and RPBE has no dispersion, which can give a molecule a false barrier to landing. The model has only the film's own surface and buries free carbon only where a quantity says so, so it can miss the decomposition that ends a real window. It assumes that by-products never return, so that an uphill cycle can run, that a dose of Si or B limits itself, and that just one layer of a compound film can react in a cycle, and mixes freely. It also assumes that H and a co-reactant's own species don't crowd the precursor's, though in DFT's layers they do. Many windows rest on that, so a note gives rev-vdW-DF2's value with shared crowding where it differs. Each cycle has its own list of steps, whose choice can change a carbon-bearing precursor's growth hundreds of times, and decide whether there is any. A full layer can jam, since a step's products need their whole size in it, which can give a false lack of growth. Growth can be very sensitive to those sizes: making one residue 7% smaller cut one cycle's a hundredfold, and giving fragments that differ only in H their own sizes, in place of one, moved some onsets by over 200 K, in several functionals alike. Growth counts as the film's where it's near its composition, the precursor doesn't go on depositing with its residues, and no one foreign solid stays favoured, with over one atom a nm² of its foreign elements on the face, through all the doses (in unlimited growth, the precursor's) of the last cycle, or of most of the last ones where they swing. One usually is after some dose, so a real film may be impure. Growth doesn't count as self-limited where a longer dose of the precursor, or of a co-reactant with Al or Zn, was found to raise the deposit steeply, to several layers. All four functionals put every checked deposition from a halide, a carbonyl or RuO4 too far uphill, by about half of its enthalpy's mean size, so a lack of growth, or etching, may be false even where they agree. This model missed our pass mark against published processes (70% of each outcome right, and temperatures within 50 K, better than guessing their median and 75% in order). So did an earlier version, whose cases guided its changes. It ran at its own doses, on flat faces, and is fitted to no case, but wasn't built blind to any. Growth counted, self-limited or not, at any temperature that the paper tried, unless one foreign solid stayed favoured. The figures are rev-vdW-DF2's. Its new cases are too few for a pass. Of 6 processes that grew the metal, it grew it in 3, but all of those are just old cases with one more dose. In 6 that grew an oxide or a nitride, it grew no metal, but nothing else either. For 7 precursors, its temperatures of decomposition were a mean 219 K from the published ones (42% of the absolute temperature; +162 K with its sign), or 120 K (23%; +40 K) if their carbon can become graphite, against 85 K for guessing their median. Many of the published ones are only upper bounds, and one is disputed. On the old cases, which are no test of the changes, it grew the metal in 19 of the 24 that did (RPBE in 4, and rev-vdW-DF2 in 2 if every adsorbate crowds every other), and wrongly in 3 of the 11 that didn't. It was off by 78 K (16%; +58 K) in 18 lowest reported temperatures of growth, against 47 K for guessing, and by 267 K (50%; +255 K) in 8 of decomposition, or 126 K (24%; +37 K) with graphite, against 86 K. Temperatures outside 50 to 650 °C count as those ends, and without graphite 9 of the 15 precursors didn't decompose below 650 °C. Most of the processes that grew the metal burn the ligands of Ru, Rh or Ir, and none confirms the model's growth from a chloride, or of a silicide or an aluminide. The model also missed our pass mark on published processes for Co, Cu, Ni, Pt, W and four nitrides, with no silicide or aluminide among them. They were listed beforehand, but the model was then changed after runs on closely related cycles, and a few weren't calculated. In rev-vdW-DF2 it grew the metal in 13 of 15 that did (7 if every adsorbate crowds every other, and 4 in RPBE), though two of those were only a Cu precursor's own decomposition. The count stayed at 13 until more of nitrogen's steps were added, which made it 14, but that came after these results had been seen, so the gain is no test. It grew the metal in just 2 of 12 more that had been set aside as poorer tests. It grew a conducting nitride in 2 of 10 that did, and only from 450 °C. Of 28 that gave an oxide, another nitride or nothing, it wrongly grew the conductor in 11 (4 with that crowding), and nothing in 14. With O₂ or O₃ as the only co-reactant, all 12 processes of Co, Cu, Ni and W really gave oxides, but it gave the metal in 7. It was off by a mean 122 K (23% of the absolute temperature; +89 K with its sign) in 11 lowest reported temperatures of growth, most of all on the nitrides, against 79 K for guessing their median. In 11 temperatures of decomposition, many only bounds and none on Cu or Ni, it was off by 264 K (51%; +264 K), or 135 K (26%; +84 K) with graphite, against 66 K. Those figures count as 650 °C the 2 that didn't grow below that, and the 7 that didn't decompose (1 with graphite)."], "members": [{"member": "C49-TiSi₂(021)", "note": "No temperature can be given in r²SCAN+rVV10 and RPBE. With shared crowding, 823 K. Any metal from the precursor by itself grows at this compound face's rates, though it would soon cover the face, so such growth may be false. The precursor's carbon has no sink in the model's main runs, so any that stays shuts the face, and limits the growth by assumption. A lack of deposition by the precursor alone, or a window's upper end, is therefore no sign that it's stable. In the other limit, if its carbon can also become graphite with no barrier, which may be too easy, the precursor alone first goes on depositing at 400 °C in rev-vdW-DF2. Only bare C atoms and chains become graphite, so any other fragments can jam the face, and delay that by over 100 K.", "rev-vdW-DF2": 898.0, "optB88-vdW": 798.0}, {"member": "C54-TiSi₂(111)", "note": "No temperature can be given in rev-vdW-DF2, r²SCAN+rVV10, optB88-vdW and RPBE. The precursor's carbon has no sink in the model's main runs, so any that stays shuts the face, and limits the growth by assumption. A lack of deposition by the precursor alone, or a window's upper end, is therefore no sign that it's stable. In the other limit, if its carbon can also become graphite with no barrier, which may be too easy, the precursor alone first goes on depositing at 425 °C in rev-vdW-DF2. Only bare C atoms and chains become graphite, so any other fragments can jam the face, and delay that by over 100 K."}, {"member": "C54-TiSi₂(131)", "note": "No temperature can be given in rev-vdW-DF2, r²SCAN+rVV10, optB88-vdW and RPBE. The precursor's carbon has no sink in the model's main runs, so any that stays shuts the face, and limits the growth by assumption. A lack of deposition by the precursor alone, or a window's upper end, is therefore no sign that it's stable. In the other limit, if its carbon can also become graphite with no barrier, which may be too easy, the precursor alone first goes on depositing at 325 °C in rev-vdW-DF2. Only bare C atoms and chains become graphite, so any other fragments can jam the face, and delay that by over 100 K."}, {"member": "TiSi(210)", "note": "No temperature can be given in rev-vdW-DF2, r²SCAN+rVV10, optB88-vdW and RPBE. The precursor's carbon has no sink in the model's main runs, so any that stays shuts the face, and limits the growth by assumption. A lack of deposition by the precursor alone, or a window's upper end, is therefore no sign that it's stable. In the other limit, if its carbon can also become graphite with no barrier, which may be too easy, the precursor alone first goes on depositing at 425 °C in rev-vdW-DF2. Only bare C atoms and chains become graphite, so any other fragments can jam the face, and delay that by over 100 K."}, {"member": "Ti₅Si₃(0001)", "note": "No temperature can be given in rev-vdW-DF2, r²SCAN+rVV10 and optB88-vdW. With shared crowding, 523 K. Any metal from the precursor by itself grows at this compound face's rates, though it would soon cover the face, so such growth may be false. The precursor's carbon has no sink in the model's main runs, so any that stays shuts the face, and limits the growth by assumption. A lack of deposition by the precursor alone, or a window's upper end, is therefore no sign that it's stable. In the other limit, if its carbon can also become graphite with no barrier, which may be too easy, the precursor alone still stops up to 650 °C in rev-vdW-DF2. Other residues, or fragments that don't reach bare C, can still shut the face, so that is no sign of stability either.", "RPBE": 398.0}]}, {"quantity": "the lowest temperature at which one dose of the precursor by itself leaves a C atom a nm² in broken ligands, in K", "methods_and_checks": ["Our own mean-field simulations of thermal ALD on one face of the film, every 25 °C from 50 to 650 °C, with rate constants from plane-wave DFT: rev-vdW-DF2's structures and vibrations, and each functional's single points. Doses are 10 Pa of the precursor for 2 s and 100 Pa of each co-reactant for 10 s. optB88-vdW is close kin to rev-vdW-DF2, and RPBE has no dispersion, which can give a molecule a false barrier to landing. The model has only the film's own surface and buries free carbon only where a quantity says so, so it can miss the decomposition that ends a real window. It assumes that by-products never return, so that an uphill cycle can run, that a dose of Si or B limits itself, and that just one layer of a compound film can react in a cycle, and mixes freely. It also assumes that H and a co-reactant's own species don't crowd the precursor's, though in DFT's layers they do. Many windows rest on that, so a note gives rev-vdW-DF2's value with shared crowding where it differs. Each cycle has its own list of steps, whose choice can change a carbon-bearing precursor's growth hundreds of times, and decide whether there is any. A full layer can jam, since a step's products need their whole size in it, which can give a false lack of growth. Growth can be very sensitive to those sizes: making one residue 7% smaller cut one cycle's a hundredfold, and giving fragments that differ only in H their own sizes, in place of one, moved some onsets by over 200 K, in several functionals alike. Growth counts as the film's where it's near its composition, the precursor doesn't go on depositing with its residues, and no one foreign solid stays favoured, with over one atom a nm² of its foreign elements on the face, through all the doses (in unlimited growth, the precursor's) of the last cycle, or of most of the last ones where they swing. One usually is after some dose, so a real film may be impure. Growth doesn't count as self-limited where a longer dose of the precursor, or of a co-reactant with Al or Zn, was found to raise the deposit steeply, to several layers. All four functionals put every checked deposition from a halide, a carbonyl or RuO4 too far uphill, by about half of its enthalpy's mean size, so a lack of growth, or etching, may be false even where they agree. This model missed our pass mark against published processes (70% of each outcome right, and temperatures within 50 K, better than guessing their median and 75% in order). So did an earlier version, whose cases guided its changes. It ran at its own doses, on flat faces, and is fitted to no case, but wasn't built blind to any. Growth counted, self-limited or not, at any temperature that the paper tried, unless one foreign solid stayed favoured. The figures are rev-vdW-DF2's. Its new cases are too few for a pass. Of 6 processes that grew the metal, it grew it in 3, but all of those are just old cases with one more dose. In 6 that grew an oxide or a nitride, it grew no metal, but nothing else either. For 7 precursors, its temperatures of decomposition were a mean 219 K from the published ones (42% of the absolute temperature; +162 K with its sign), or 120 K (23%; +40 K) if their carbon can become graphite, against 85 K for guessing their median. Many of the published ones are only upper bounds, and one is disputed. On the old cases, which are no test of the changes, it grew the metal in 19 of the 24 that did (RPBE in 4, and rev-vdW-DF2 in 2 if every adsorbate crowds every other), and wrongly in 3 of the 11 that didn't. It was off by 78 K (16%; +58 K) in 18 lowest reported temperatures of growth, against 47 K for guessing, and by 267 K (50%; +255 K) in 8 of decomposition, or 126 K (24%; +37 K) with graphite, against 86 K. Temperatures outside 50 to 650 °C count as those ends, and without graphite 9 of the 15 precursors didn't decompose below 650 °C. Most of the processes that grew the metal burn the ligands of Ru, Rh or Ir, and none confirms the model's growth from a chloride, or of a silicide or an aluminide. The model also missed our pass mark on published processes for Co, Cu, Ni, Pt, W and four nitrides, with no silicide or aluminide among them. They were listed beforehand, but the model was then changed after runs on closely related cycles, and a few weren't calculated. In rev-vdW-DF2 it grew the metal in 13 of 15 that did (7 if every adsorbate crowds every other, and 4 in RPBE), though two of those were only a Cu precursor's own decomposition. The count stayed at 13 until more of nitrogen's steps were added, which made it 14, but that came after these results had been seen, so the gain is no test. It grew the metal in just 2 of 12 more that had been set aside as poorer tests. It grew a conducting nitride in 2 of 10 that did, and only from 450 °C. Of 28 that gave an oxide, another nitride or nothing, it wrongly grew the conductor in 11 (4 with that crowding), and nothing in 14. With O₂ or O₃ as the only co-reactant, all 12 processes of Co, Cu, Ni and W really gave oxides, but it gave the metal in 7. It was off by a mean 122 K (23% of the absolute temperature; +89 K with its sign) in 11 lowest reported temperatures of growth, most of all on the nitrides, against 79 K for guessing their median. In 11 temperatures of decomposition, many only bounds and none on Cu or Ni, it was off by 264 K (51%; +264 K), or 135 K (26%; +84 K) with graphite, against 66 K. Those figures count as 650 °C the 2 that didn't grow below that, and the 7 that didn't decompose (1 with graphite)."], "members": [{"member": "C49-TiSi₂(021)", "note": "None up to 923 K in RPBE. With shared crowding, 648 K. Any metal from the precursor by itself grows at this compound face's rates, though it would soon cover the face, so such growth may be false. The precursor's carbon has no sink in the model's main runs, so any that stays shuts the face, and limits the growth by assumption. A lack of deposition by the precursor alone, or a window's upper end, is therefore no sign that it's stable. In the other limit, if its carbon can also become graphite with no barrier, which may be too easy, the precursor alone first goes on depositing at 400 °C in rev-vdW-DF2. Only bare C atoms and chains become graphite, so any other fragments can jam the face, and delay that by over 100 K.", "rev-vdW-DF2": 623.0, "r²SCAN+rVV10": 673.0, "optB88-vdW": 673.0}, {"member": "C54-TiSi₂(111)", "note": "None up to 923 K in RPBE. Perhaps lower in rev-vdW-DF2, r²SCAN+rVV10 and optB88-vdW. The precursor's carbon has no sink in the model's main runs, so any that stays shuts the face, and limits the growth by assumption. A lack of deposition by the precursor alone, or a window's upper end, is therefore no sign that it's stable. In the other limit, if its carbon can also become graphite with no barrier, which may be too easy, the precursor alone first goes on depositing at 425 °C in rev-vdW-DF2. Only bare C atoms and chains become graphite, so any other fragments can jam the face, and delay that by over 100 K.", "rev-vdW-DF2": 323.0, "r²SCAN+rVV10": 323.0, "optB88-vdW": 323.0}, {"member": "C54-TiSi₂(131)", "note": "None up to 923 K in RPBE. Perhaps lower in rev-vdW-DF2, r²SCAN+rVV10 and optB88-vdW. The precursor's carbon has no sink in the model's main runs, so any that stays shuts the face, and limits the growth by assumption. A lack of deposition by the precursor alone, or a window's upper end, is therefore no sign that it's stable. In the other limit, if its carbon can also become graphite with no barrier, which may be too easy, the precursor alone first goes on depositing at 325 °C in rev-vdW-DF2. Only bare C atoms and chains become graphite, so any other fragments can jam the face, and delay that by over 100 K.", "rev-vdW-DF2": 323.0, "r²SCAN+rVV10": 323.0, "optB88-vdW": 323.0}, {"member": "TiSi(210)", "note": "None up to 923 K in RPBE. Perhaps lower in rev-vdW-DF2, r²SCAN+rVV10 and optB88-vdW. The precursor's carbon has no sink in the model's main runs, so any that stays shuts the face, and limits the growth by assumption. A lack of deposition by the precursor alone, or a window's upper end, is therefore no sign that it's stable. In the other limit, if its carbon can also become graphite with no barrier, which may be too easy, the precursor alone first goes on depositing at 425 °C in rev-vdW-DF2. Only bare C atoms and chains become graphite, so any other fragments can jam the face, and delay that by over 100 K.", "rev-vdW-DF2": 323.0, "r²SCAN+rVV10": 323.0, "optB88-vdW": 323.0}, {"member": "Ti₅Si₃(0001)", "note": "Perhaps lower in rev-vdW-DF2, r²SCAN+rVV10, optB88-vdW and RPBE. Any metal from the precursor by itself grows at this compound face's rates, though it would soon cover the face, so such growth may be false. The precursor's carbon has no sink in the model's main runs, so any that stays shuts the face, and limits the growth by assumption. A lack of deposition by the precursor alone, or a window's upper end, is therefore no sign that it's stable. In the other limit, if its carbon can also become graphite with no barrier, which may be too easy, the precursor alone still stops up to 650 °C in rev-vdW-DF2. Other residues, or fragments that don't reach bare C, can still shut the face, so that is no sign of stability either.", "rev-vdW-DF2": 323.0, "r²SCAN+rVV10": 323.0, "optB88-vdW": 323.0, "RPBE": 323.0}], "agreement": {"margin": 25.0, "all methods but RPBE": {"on_each_member's_sign": {"agree": 5, "disagree": 0}, "on_each_pair's_order": {"agree": 4, "disagree": 0, "too_close_to_tell": 6}}, "all methods": {"on_each_member's_sign": {"agree": 5, "disagree": 0}, "on_each_pair's_order": {"agree": 4, "disagree": 0, "too_close_to_tell": 6}}, "r²SCAN+rVV10 against rev-vdW-DF2": {"on_each_member's_sign": {"agree": 5, "disagree": 0}, "on_each_pair's_order": {"agree": 4, "disagree": 0, "too_close_to_tell": 6}, "mean_difference": 10.0, "mean_absolute_difference_as_percent_of_the_mean_size": 2.6, "mean_absolute_difference_in_changes_between_members_as_percent_of_their_mean_size": 16.7}, "optB88-vdW against rev-vdW-DF2": {"on_each_member's_sign": {"agree": 5, "disagree": 0}, "on_each_pair's_order": {"agree": 4, "disagree": 0, "too_close_to_tell": 6}, "mean_difference": 10.0, "mean_absolute_difference_as_percent_of_the_mean_size": 2.6, "mean_absolute_difference_in_changes_between_members_as_percent_of_their_mean_size": 16.7}}}, {"quantity": "the lowest temperature at which the precursor by itself goes on depositing if its carbon can also become graphite with no barrier, in K", "methods_and_checks": ["Our own mean-field simulations of thermal ALD on one face of the film, every 25 °C from 50 to 650 °C, with rate constants from plane-wave DFT: rev-vdW-DF2's structures and vibrations, and each functional's single points. Doses are 10 Pa of the precursor for 2 s and 100 Pa of each co-reactant for 10 s. optB88-vdW is close kin to rev-vdW-DF2, and RPBE has no dispersion, which can give a molecule a false barrier to landing. The model has only the film's own surface and buries free carbon only where a quantity says so, so it can miss the decomposition that ends a real window. It assumes that by-products never return, so that an uphill cycle can run, that a dose of Si or B limits itself, and that just one layer of a compound film can react in a cycle, and mixes freely. It also assumes that H and a co-reactant's own species don't crowd the precursor's, though in DFT's layers they do. Many windows rest on that, so a note gives rev-vdW-DF2's value with shared crowding where it differs. Each cycle has its own list of steps, whose choice can change a carbon-bearing precursor's growth hundreds of times, and decide whether there is any. A full layer can jam, since a step's products need their whole size in it, which can give a false lack of growth. Growth can be very sensitive to those sizes: making one residue 7% smaller cut one cycle's a hundredfold, and giving fragments that differ only in H their own sizes, in place of one, moved some onsets by over 200 K, in several functionals alike. Growth counts as the film's where it's near its composition, the precursor doesn't go on depositing with its residues, and no one foreign solid stays favoured, with over one atom a nm² of its foreign elements on the face, through all the doses (in unlimited growth, the precursor's) of the last cycle, or of most of the last ones where they swing. One usually is after some dose, so a real film may be impure. Growth doesn't count as self-limited where a longer dose of the precursor, or of a co-reactant with Al or Zn, was found to raise the deposit steeply, to several layers. All four functionals put every checked deposition from a halide, a carbonyl or RuO4 too far uphill, by about half of its enthalpy's mean size, so a lack of growth, or etching, may be false even where they agree. This model missed our pass mark against published processes (70% of each outcome right, and temperatures within 50 K, better than guessing their median and 75% in order). So did an earlier version, whose cases guided its changes. It ran at its own doses, on flat faces, and is fitted to no case, but wasn't built blind to any. Growth counted, self-limited or not, at any temperature that the paper tried, unless one foreign solid stayed favoured. The figures are rev-vdW-DF2's. Its new cases are too few for a pass. Of 6 processes that grew the metal, it grew it in 3, but all of those are just old cases with one more dose. In 6 that grew an oxide or a nitride, it grew no metal, but nothing else either. For 7 precursors, its temperatures of decomposition were a mean 219 K from the published ones (42% of the absolute temperature; +162 K with its sign), or 120 K (23%; +40 K) if their carbon can become graphite, against 85 K for guessing their median. Many of the published ones are only upper bounds, and one is disputed. On the old cases, which are no test of the changes, it grew the metal in 19 of the 24 that did (RPBE in 4, and rev-vdW-DF2 in 2 if every adsorbate crowds every other), and wrongly in 3 of the 11 that didn't. It was off by 78 K (16%; +58 K) in 18 lowest reported temperatures of growth, against 47 K for guessing, and by 267 K (50%; +255 K) in 8 of decomposition, or 126 K (24%; +37 K) with graphite, against 86 K. Temperatures outside 50 to 650 °C count as those ends, and without graphite 9 of the 15 precursors didn't decompose below 650 °C. Most of the processes that grew the metal burn the ligands of Ru, Rh or Ir, and none confirms the model's growth from a chloride, or of a silicide or an aluminide. The model also missed our pass mark on published processes for Co, Cu, Ni, Pt, W and four nitrides, with no silicide or aluminide among them. They were listed beforehand, but the model was then changed after runs on closely related cycles, and a few weren't calculated. In rev-vdW-DF2 it grew the metal in 13 of 15 that did (7 if every adsorbate crowds every other, and 4 in RPBE), though two of those were only a Cu precursor's own decomposition. The count stayed at 13 until more of nitrogen's steps were added, which made it 14, but that came after these results had been seen, so the gain is no test. It grew the metal in just 2 of 12 more that had been set aside as poorer tests. It grew a conducting nitride in 2 of 10 that did, and only from 450 °C. Of 28 that gave an oxide, another nitride or nothing, it wrongly grew the conductor in 11 (4 with that crowding), and nothing in 14. With O₂ or O₃ as the only co-reactant, all 12 processes of Co, Cu, Ni and W really gave oxides, but it gave the metal in 7. It was off by a mean 122 K (23% of the absolute temperature; +89 K with its sign) in 11 lowest reported temperatures of growth, most of all on the nitrides, against 79 K for guessing their median. In 11 temperatures of decomposition, many only bounds and none on Cu or Ni, it was off by 264 K (51%; +264 K), or 135 K (26%; +84 K) with graphite, against 66 K. Those figures count as 650 °C the 2 that didn't grow below that, and the 7 that didn't decompose (1 with graphite)."], "members": [{"member": "C49-TiSi₂(021)", "note": "No temperature can be given in RPBE. Any metal from the precursor by itself grows at this compound face's rates, though it would soon cover the face, so such growth may be false. The precursor's carbon has no sink in the model's main runs, so any that stays shuts the face, and limits the growth by assumption. A lack of deposition by the precursor alone, or a window's upper end, is therefore no sign that it's stable. In the other limit, if its carbon can also become graphite with no barrier, which may be too easy, the precursor alone first goes on depositing at 400 °C in rev-vdW-DF2. Only bare C atoms and chains become graphite, so any other fragments can jam the face, and delay that by over 100 K.", "rev-vdW-DF2": 673.0, "r²SCAN+rVV10": 698.0, "optB88-vdW": 648.0}, {"member": "C54-TiSi₂(111)", "note": "No temperature can be given in RPBE. The precursor's carbon has no sink in the model's main runs, so any that stays shuts the face, and limits the growth by assumption. A lack of deposition by the precursor alone, or a window's upper end, is therefore no sign that it's stable. In the other limit, if its carbon can also become graphite with no barrier, which may be too easy, the precursor alone first goes on depositing at 425 °C in rev-vdW-DF2. Only bare C atoms and chains become graphite, so any other fragments can jam the face, and delay that by over 100 K.", "rev-vdW-DF2": 698.0, "r²SCAN+rVV10": 748.0, "optB88-vdW": 723.0}, {"member": "C54-TiSi₂(131)", "note": "No temperature can be given in RPBE. With shared crowding, 623 K. The precursor's carbon has no sink in the model's main runs, so any that stays shuts the face, and limits the growth by assumption. A lack of deposition by the precursor alone, or a window's upper end, is therefore no sign that it's stable. In the other limit, if its carbon can also become graphite with no barrier, which may be too easy, the precursor alone first goes on depositing at 325 °C in rev-vdW-DF2. Only bare C atoms and chains become graphite, so any other fragments can jam the face, and delay that by over 100 K.", "rev-vdW-DF2": 598.0, "r²SCAN+rVV10": 623.0, "optB88-vdW": 598.0}, {"member": "TiSi(210)", "note": "No temperature can be given in RPBE. The precursor's carbon has no sink in the model's main runs, so any that stays shuts the face, and limits the growth by assumption. A lack of deposition by the precursor alone, or a window's upper end, is therefore no sign that it's stable. In the other limit, if its carbon can also become graphite with no barrier, which may be too easy, the precursor alone first goes on depositing at 425 °C in rev-vdW-DF2. Only bare C atoms and chains become graphite, so any other fragments can jam the face, and delay that by over 100 K.", "rev-vdW-DF2": 698.0, "r²SCAN+rVV10": 698.0, "optB88-vdW": 648.0}, {"member": "Ti₅Si₃(0001)", "note": "No temperature can be given in rev-vdW-DF2, r²SCAN+rVV10 and optB88-vdW. With shared crowding, 523 K. Any metal from the precursor by itself grows at this compound face's rates, though it would soon cover the face, so such growth may be false. The precursor's carbon has no sink in the model's main runs, so any that stays shuts the face, and limits the growth by assumption. A lack of deposition by the precursor alone, or a window's upper end, is therefore no sign that it's stable. In the other limit, if its carbon can also become graphite with no barrier, which may be too easy, the precursor alone still stops up to 650 °C in rev-vdW-DF2. Other residues, or fragments that don't reach bare C, can still shut the face, so that is no sign of stability either.", "RPBE": 398.0}], "agreement": {"margin": 25.0, "all methods but RPBE": {"on_each_member's_sign": {"agree": 4, "disagree": 0}, "on_each_pair's_order": {"agree": 3, "disagree": 0, "too_close_to_tell": 3}}, "all methods": {"on_each_member's_sign": {"agree": 4, "disagree": 0}, "on_each_pair's_order": {"agree": 3, "disagree": 0, "too_close_to_tell": 3}}, "r²SCAN+rVV10 against rev-vdW-DF2": {"on_each_member's_sign": {"agree": 4, "disagree": 0}, "on_each_pair's_order": {"agree": 3, "disagree": 0, "too_close_to_tell": 3}, "mean_difference": 25.0, "mean_absolute_difference_as_percent_of_the_mean_size": 3.7, "mean_absolute_difference_in_changes_between_members_as_percent_of_their_mean_size": 46.2}, "optB88-vdW against rev-vdW-DF2": {"on_each_member's_sign": {"agree": 4, "disagree": 0}, "on_each_pair's_order": {"agree": 3, "disagree": 0, "too_close_to_tell": 3}, "mean_difference": -12.5, "mean_absolute_difference_as_percent_of_the_mean_size": 3.7, "mean_absolute_difference_in_changes_between_members_as_percent_of_their_mean_size": 76.9}}}, {"quantity": "the width of the film's window of self-limited growth up to 400 °C, in K (25 for each temperature in it)", "methods_and_checks": ["Our own mean-field simulations of thermal ALD on one face of the film, every 25 °C from 50 to 650 °C, with rate constants from plane-wave DFT: rev-vdW-DF2's structures and vibrations, and each functional's single points. Doses are 10 Pa of the precursor for 2 s and 100 Pa of each co-reactant for 10 s. optB88-vdW is close kin to rev-vdW-DF2, and RPBE has no dispersion, which can give a molecule a false barrier to landing. The model has only the film's own surface and buries free carbon only where a quantity says so, so it can miss the decomposition that ends a real window. It assumes that by-products never return, so that an uphill cycle can run, that a dose of Si or B limits itself, and that just one layer of a compound film can react in a cycle, and mixes freely. It also assumes that H and a co-reactant's own species don't crowd the precursor's, though in DFT's layers they do. Many windows rest on that, so a note gives rev-vdW-DF2's value with shared crowding where it differs. Each cycle has its own list of steps, whose choice can change a carbon-bearing precursor's growth hundreds of times, and decide whether there is any. A full layer can jam, since a step's products need their whole size in it, which can give a false lack of growth. Growth can be very sensitive to those sizes: making one residue 7% smaller cut one cycle's a hundredfold, and giving fragments that differ only in H their own sizes, in place of one, moved some onsets by over 200 K, in several functionals alike. Growth counts as the film's where it's near its composition, the precursor doesn't go on depositing with its residues, and no one foreign solid stays favoured, with over one atom a nm² of its foreign elements on the face, through all the doses (in unlimited growth, the precursor's) of the last cycle, or of most of the last ones where they swing. One usually is after some dose, so a real film may be impure. Growth doesn't count as self-limited where a longer dose of the precursor, or of a co-reactant with Al or Zn, was found to raise the deposit steeply, to several layers. All four functionals put every checked deposition from a halide, a carbonyl or RuO4 too far uphill, by about half of its enthalpy's mean size, so a lack of growth, or etching, may be false even where they agree. This model missed our pass mark against published processes (70% of each outcome right, and temperatures within 50 K, better than guessing their median and 75% in order). So did an earlier version, whose cases guided its changes. It ran at its own doses, on flat faces, and is fitted to no case, but wasn't built blind to any. Growth counted, self-limited or not, at any temperature that the paper tried, unless one foreign solid stayed favoured. The figures are rev-vdW-DF2's. Its new cases are too few for a pass. Of 6 processes that grew the metal, it grew it in 3, but all of those are just old cases with one more dose. In 6 that grew an oxide or a nitride, it grew no metal, but nothing else either. For 7 precursors, its temperatures of decomposition were a mean 219 K from the published ones (42% of the absolute temperature; +162 K with its sign), or 120 K (23%; +40 K) if their carbon can become graphite, against 85 K for guessing their median. Many of the published ones are only upper bounds, and one is disputed. On the old cases, which are no test of the changes, it grew the metal in 19 of the 24 that did (RPBE in 4, and rev-vdW-DF2 in 2 if every adsorbate crowds every other), and wrongly in 3 of the 11 that didn't. It was off by 78 K (16%; +58 K) in 18 lowest reported temperatures of growth, against 47 K for guessing, and by 267 K (50%; +255 K) in 8 of decomposition, or 126 K (24%; +37 K) with graphite, against 86 K. Temperatures outside 50 to 650 °C count as those ends, and without graphite 9 of the 15 precursors didn't decompose below 650 °C. Most of the processes that grew the metal burn the ligands of Ru, Rh or Ir, and none confirms the model's growth from a chloride, or of a silicide or an aluminide. The model also missed our pass mark on published processes for Co, Cu, Ni, Pt, W and four nitrides, with no silicide or aluminide among them. They were listed beforehand, but the model was then changed after runs on closely related cycles, and a few weren't calculated. In rev-vdW-DF2 it grew the metal in 13 of 15 that did (7 if every adsorbate crowds every other, and 4 in RPBE), though two of those were only a Cu precursor's own decomposition. The count stayed at 13 until more of nitrogen's steps were added, which made it 14, but that came after these results had been seen, so the gain is no test. It grew the metal in just 2 of 12 more that had been set aside as poorer tests. It grew a conducting nitride in 2 of 10 that did, and only from 450 °C. Of 28 that gave an oxide, another nitride or nothing, it wrongly grew the conductor in 11 (4 with that crowding), and nothing in 14. With O₂ or O₃ as the only co-reactant, all 12 processes of Co, Cu, Ni and W really gave oxides, but it gave the metal in 7. It was off by a mean 122 K (23% of the absolute temperature; +89 K with its sign) in 11 lowest reported temperatures of growth, most of all on the nitrides, against 79 K for guessing their median. In 11 temperatures of decomposition, many only bounds and none on Cu or Ni, it was off by 264 K (51%; +264 K), or 135 K (26%; +84 K) with graphite, against 66 K. Those figures count as 650 °C the 2 that didn't grow below that, and the 7 that didn't decompose (1 with graphite)."], "members": [{"member": "C49-TiSi₂(021)", "note": "Any metal from the precursor by itself grows at this compound face's rates, though it would soon cover the face, so such growth may be false. The precursor's carbon has no sink in the model's main runs, so any that stays shuts the face, and limits the growth by assumption. A lack of deposition by the precursor alone, or a window's upper end, is therefore no sign that it's stable. In the other limit, if its carbon can also become graphite with no barrier, which may be too easy, the precursor alone first goes on depositing at 400 °C in rev-vdW-DF2. Only bare C atoms and chains become graphite, so any other fragments can jam the face, and delay that by over 100 K. ", "rev-vdW-DF2": 0.0, "r²SCAN+rVV10": 0.0, "optB88-vdW": 0.0, "RPBE": 0.0}, {"member": "C54-TiSi₂(111)", "note": "The precursor's carbon has no sink in the model's main runs, so any that stays shuts the face, and limits the growth by assumption. A lack of deposition by the precursor alone, or a window's upper end, is therefore no sign that it's stable. In the other limit, if its carbon can also become graphite with no barrier, which may be too easy, the precursor alone first goes on depositing at 425 °C in rev-vdW-DF2. Only bare C atoms and chains become graphite, so any other fragments can jam the face, and delay that by over 100 K. Near or below the simulated amounts of Si*, DFT's layers rebuild the face or react, so their saturation is unsure, and a real face may go on reacting.", "rev-vdW-DF2": 0.0, "r²SCAN+rVV10": 0.0, "optB88-vdW": 0.0, "RPBE": 0.0}, {"member": "C54-TiSi₂(131)", "note": "The precursor's carbon has no sink in the model's main runs, so any that stays shuts the face, and limits the growth by assumption. A lack of deposition by the precursor alone, or a window's upper end, is therefore no sign that it's stable. In the other limit, if its carbon can also become graphite with no barrier, which may be too easy, the precursor alone first goes on depositing at 325 °C in rev-vdW-DF2. Only bare C atoms and chains become graphite, so any other fragments can jam the face, and delay that by over 100 K. Near or below the simulated amounts of Si*, DFT's layers rebuild the face or react, so their saturation is unsure, and a real face may go on reacting.", "rev-vdW-DF2": 0.0, "r²SCAN+rVV10": 0.0, "optB88-vdW": 0.0, "RPBE": 0.0}, {"member": "TiSi(210)", "note": "The precursor's carbon has no sink in the model's main runs, so any that stays shuts the face, and limits the growth by assumption. A lack of deposition by the precursor alone, or a window's upper end, is therefore no sign that it's stable. In the other limit, if its carbon can also become graphite with no barrier, which may be too easy, the precursor alone first goes on depositing at 425 °C in rev-vdW-DF2. Only bare C atoms and chains become graphite, so any other fragments can jam the face, and delay that by over 100 K.", "rev-vdW-DF2": 0.0, "r²SCAN+rVV10": 0.0, "optB88-vdW": 0.0, "RPBE": 0.0}, {"member": "Ti₅Si₃(0001)", "note": "Any metal from the precursor by itself grows at this compound face's rates, though it would soon cover the face, so such growth may be false. The precursor's carbon has no sink in the model's main runs, so any that stays shuts the face, and limits the growth by assumption. A lack of deposition by the precursor alone, or a window's upper end, is therefore no sign that it's stable. In the other limit, if its carbon can also become graphite with no barrier, which may be too easy, the precursor alone still stops up to 650 °C in rev-vdW-DF2. Other residues, or fragments that don't reach bare C, can still shut the face, so that is no sign of stability either. ", "rev-vdW-DF2": 0.0, "r²SCAN+rVV10": 0.0, "optB88-vdW": 0.0, "RPBE": 0.0}], "agreement": {"margin": 25.0, "all methods but RPBE": {"on_each_member's_sign": {"agree": 0, "disagree": 0, "too_close_to_tell": 5}, "on_each_pair's_order": {"agree": 0, "disagree": 0, "too_close_to_tell": 10}}, "all methods": {"on_each_member's_sign": {"agree": 0, "disagree": 0, "too_close_to_tell": 5}, "on_each_pair's_order": {"agree": 0, "disagree": 0, "too_close_to_tell": 10}}, "r²SCAN+rVV10 against rev-vdW-DF2": {"on_each_member's_sign": {"agree": 0, "disagree": 0, "too_close_to_tell": 5}, "on_each_pair's_order": {"agree": 0, "disagree": 0, "too_close_to_tell": 10}, "mean_difference": 0.0, "mean_absolute_difference_as_percent_of_the_mean_size": null, "mean_absolute_difference_in_changes_between_members_as_percent_of_their_mean_size": null}, "optB88-vdW against rev-vdW-DF2": {"on_each_member's_sign": {"agree": 0, "disagree": 0, "too_close_to_tell": 5}, "on_each_pair's_order": {"agree": 0, "disagree": 0, "too_close_to_tell": 10}, "mean_difference": 0.0, "mean_absolute_difference_as_percent_of_the_mean_size": null, "mean_absolute_difference_in_changes_between_members_as_percent_of_their_mean_size": null}, "RPBE against rev-vdW-DF2": {"on_each_member's_sign": {"agree": 0, "disagree": 0, "too_close_to_tell": 5}, "on_each_pair's_order": {"agree": 0, "disagree": 0, "too_close_to_tell": 10}, "mean_difference": 0.0, "mean_absolute_difference_as_percent_of_the_mean_size": null, "mean_absolute_difference_in_changes_between_members_as_percent_of_their_mean_size": null}}}]}